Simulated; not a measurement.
{"formula": "La2PtSn2", "space_group": "C2/m", "property": "plasma frequency and Fermi velocity", "method": {"name": "r²SCAN", "program": "The DFT code and BoltzTraP2 26.3.1", "known_error": "In our tests on 28 metals, its plasma frequencies missed the measured ones by 13% in the median and were mostly too high, most of all in the magnets Fe and FeSn, at 1.7 and 2.6 times the measured."}, "notes": ["BoltzTraP2 interpolated the bands from 614 irreducible k-points. The sums over the Fermi surface are at 300 K, without spin–orbit coupling. The plasma frequency is Drude's, unscreened. All electrons are taken to have one mean free path λ, which isn't calculated. Correlations that make electrons heavier are left out."], "caution": "The crystal's structure or ground state is in some doubt; see the notes after the results.", "values": {"plasma_frequency_eV": 2.13, "rms_fermi_velocity_1e5_m_per_s": 2.66, "resistivity_times_mean_free_path_1e-16_ohm_m2": 33.1, "lowest_plasma_frequency_eV": 1.72, "highest_plasma_frequency_eV": 2.39, "resistivity_times_mean_free_path_along_best_axis_1e-16_ohm_m2": 28.9, "resistivity_times_mean_free_path_along_worst_axis_1e-16_ohm_m2": 44.4}, "structure": {"cell": {"a": 11.446, "b": 4.703, "c": 11.864, "beta": 120.52}, "sites": [["La", "4i", 0.0653, 0, 0.3742], ["La", "4i", 0.3257, 0, 0.8326], ["Pt", "4i", 0.3973, 0, 0.1686], ["Sn", "4i", 0.1063, 0, 0.9518], ["Sn", "4i", 0.3618, 0, 0.3831]], "relaxed_in": "r²SCAN", "starting_structure": "a guess, made by putting other elements into a known structure and scaling its cell"}, "ground_state": {"method": "r²SCAN", "program": "dft", "energy_above_hull_meV_per_atom": 16, "magnetic_order": "none"}, "notes_on_the_results": {"notes": ["The plasma frequency is 2.39 eV along b, 2.22 along a and 1.72 normal to the ab plane, with a root mean square of 2.13. On their own k-mesh, these sums have 0.67 states per eV and atom at the Fermi level.", "The resistivity times λ is 28.9 × 10⁻¹⁶ Ω m² along b, 30.0 at 3° from a and 44.4 at 3° from the normal to the ab plane, with a harmonic mean of 33.1.", "The remaining notes are on the crystal's structure and ground state.", "The crystal's relaxation moved far from the starting structure."]}, "run_times": {"this_property": ["r²SCAN single point with band energies, 5 runs (10 atoms, 196 k-points): from 11 s (bands at 82 k-points) to 47 s (bands at 320 k-points) on 16 vCPUs, summing to 2.6 min.", "BoltzTraP2, band interpolation and Boltzmann transport, 3 runs (10 atoms): from 3 s (5 bands, 82 irreducible k-points) to 3 s (6 bands, 614 irreducible k-points) on 4 vCPUs (Intel Xeon), summing to 9 s.", "Together these used 42 vCPU-minutes."]}}